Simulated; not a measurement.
{"series": "Guests at the Σ11 (332)[1-10] symmetric tilt boundary of Al (fcc)", "what_changes": "the guest", "about": "These values are gathered from the members' own records, and the series may have further members that aren't given here. A pair of members is compared in the methods that have both. The methods disagree on it if two put it in opposite orders, each by more than any stated margin, and it's otherwise too close to tell if one is within that margin. Signs are counted likewise. A percentage is null where the mean size is within the margin. Agreement between methods doesn't show that they're right.", "quantities": [{"quantity": "segregation energy, in eV: the guest's lowest form at the boundary less its lowest in the bulk, so negative where it's bound", "methods_and_checks": ["r²SCAN relaxations, from a learned potential's search, with the other methods as single points on those structures, scaled to their own lattices. They're at 0 K, with one guest in a small periodic cell. In our tests on 14 cases in metals, twice the area moved the lowest segregation energy by 0.04 eV on average (6% of the mean size, and at most 0.20 eV), and the change in the work of separation by 0.05 eV on average (5% of the mean size, and at most 0.39 eV). Harder searches on other potentials found a form over 0.05 eV lower, in the bulk or at the boundary, in none of 40 random cases, and on the faces in 1 of 40. This sort missed its lab check, of segregation energies in metals. Differences between guests' enthalpies in one metal were off by 0.43 eV, or 139% of their measured size. The median of three of our higher-energy boundaries stood for a polycrystal. Ours is the lowest site's energy at 0 K, while a measurement is made hot, and averages over many sites."], "members": [{"member": "Mg", "r²SCAN": -0.25, "PBEsol": -0.23, "RPBE": -0.23}, {"member": "Si", "r²SCAN": -0.32, "PBEsol": -0.25, "RPBE": -0.24}, {"member": "Ti", "note": "In our tests transition metals in aluminium still felt their images in cells of this size, so the values may be off by about 0.1 eV, which can be all of a weak binding.", "r²SCAN": -0.11, "PBEsol": -0.05, "RPBE": -0.05}], "agreement": {"margin": 0.05, "all methods": {"on_each_member's_sign": {"agree": 2, "disagree": 0, "too_close_to_tell": 1}, "on_each_pair's_order": {"agree": 2, "disagree": 0, "too_close_to_tell": 1}}, "PBEsol against r²SCAN": {"on_each_member's_sign": {"agree": 2, "disagree": 0, "too_close_to_tell": 1}, "on_each_pair's_order": {"agree": 2, "disagree": 0, "too_close_to_tell": 1}, "mean_difference": 0.05, "mean_absolute_difference_as_percent_of_the_mean_size": 22.1, "mean_absolute_difference_in_changes_between_members_as_percent_of_their_mean_size": 23.8}, "RPBE against r²SCAN": {"on_each_member's_sign": {"agree": 2, "disagree": 0, "too_close_to_tell": 1}, "on_each_pair's_order": {"agree": 2, "disagree": 0, "too_close_to_tell": 1}, "mean_difference": 0.0533, "mean_absolute_difference_as_percent_of_the_mean_size": 23.5, "mean_absolute_difference_in_changes_between_members_as_percent_of_their_mean_size": 28.6}}}, {"quantity": "change in the ideal work of separation, in eV for each guest, when the boundary is parted into two free faces, with the guest in its lowest form on or just under either face", "methods_and_checks": ["r²SCAN relaxations, from a learned potential's search, with the other methods as single points on those structures, scaled to their own lattices. They're at 0 K, with one guest in a small periodic cell. In our tests on 14 cases in metals, twice the area moved the lowest segregation energy by 0.04 eV on average (6% of the mean size, and at most 0.20 eV), and the change in the work of separation by 0.05 eV on average (5% of the mean size, and at most 0.39 eV). Harder searches on other potentials found a form over 0.05 eV lower, in the bulk or at the boundary, in none of 40 random cases, and on the faces in 1 of 40. This sort passed its lab check, of the sign of a guest's effect on cohesion in metals. Most of those measurements are loose, and the size of the change is unchecked."], "members": [{"member": "Mg", "r²SCAN": -0.27, "PBEsol": -0.26, "RPBE": -0.21}, {"member": "Si", "r²SCAN": -0.16, "PBEsol": -0.05, "RPBE": -0.17}, {"member": "Ti", "note": "In our tests transition metals in aluminium still felt their images in cells of this size, so the values may be off by about 0.1 eV, which can be all of a weak binding.", "r²SCAN": 0.13, "PBEsol": 0.17, "RPBE": 0.16}], "agreement": {"margin": 0.05, "all methods": {"on_each_member's_sign": {"agree": 2, "disagree": 0, "too_close_to_tell": 1}, "on_each_pair's_order": {"agree": 2, "disagree": 0, "too_close_to_tell": 1}}, "PBEsol against r²SCAN": {"on_each_member's_sign": {"agree": 2, "disagree": 0, "too_close_to_tell": 1}, "on_each_pair's_order": {"agree": 3, "disagree": 0}, "mean_difference": 0.0533, "mean_absolute_difference_as_percent_of_the_mean_size": 28.6, "mean_absolute_difference_in_changes_between_members_as_percent_of_their_mean_size": 25.0}, "RPBE against r²SCAN": {"on_each_member's_sign": {"agree": 3, "disagree": 0}, "on_each_pair's_order": {"agree": 2, "disagree": 0, "too_close_to_tell": 1}, "mean_difference": 0.0267, "mean_absolute_difference_as_percent_of_the_mean_size": 17.9, "mean_absolute_difference_in_changes_between_members_as_percent_of_their_mean_size": 17.5}}}]}